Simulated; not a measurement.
{"formula": "FrYSe2", "space_group": "R-3m", "property": "Bader charges", "method": {"name": "r²SCAN+rVV10, with Bader's analysis of the density", "program": "our DFT code", "known_error": "In our tests on over 100 crystals, our DFT code's and VASP's mean charges of an element differed by 0.01 e in the median, and by about 0.3 e at most, in perchlorates, where our DFT code's match a calculation with all the electrons."}, "notes": ["A Bader charge is not an oxidation state: in a salt it's usually smaller, and in an alloy it also counts how the atoms share the space.", "Our own script averages the atoms' charges, and gives any maximum of the density on a bond between two like atoms of a non-metal or metalloid to those atoms.", "The values leave out spin–orbit coupling.", "The remaining notes are on the crystal's structure and ground state.", "Nearly all the compounds of Fr from which the hull is built are copies of like elements' compounds, so a missing competing phase is likelier than usual.", "The gap in r²SCAN+rVV10 is typically 20 to 30% too narrow, by our tests.", "With spin–orbit coupling a gap in r²SCAN+rVV10 is usually too narrow, so it needn't be nearer the real one than the gap without."], "values": {"mean_charges_e": {"Fr": 0.78, "Y": 1.98, "Se": -1.38}, "mean_basin_volumes_Å3": {"Fr": 40.0, "Y": 15.5, "Se": 37.8}}, "structure": {"cell": {"a": 4.226, "c": 25.429}, "sites": [["Fr", "3a", 0, 0, 0], ["Y", "3b", 0, 0, 0.5], ["Se", "6c", 0, 0, 0.2276]], "relaxed_in": "r²SCAN+rVV10", "starting_structure": "a guess, made by putting other elements into another crystal's structure, with its cell estimated from like compounds, by learned potentials and a fit to DFT's volumes"}, "ground_state": {"method": "r²SCAN+rVV10", "program": "our DFT code", "energy_above_hull_meV_per_atom": 0, "magnetic_order": "none"}, "run_times": {"this_property": ["Our DFT code, r²SCAN+rVV10 single point with Bader charges (4 atoms, 392 k-points): 22 s on 4 vCPUs (Intel Xeon)."]}}